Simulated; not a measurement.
{"series": "Adsorption of C2H6 on Si(111)", "what_changes": "how the surface is ended", "about": "These values are gathered from the members' own records, and the series may have further members that aren't given here. A pair of members is compared in the methods that have both. The methods disagree on it if two put it in opposite orders, each by more than any stated margin, and it's otherwise too close to tell if one is within that margin. Signs are counted likewise. A percentage is null where the mean size is within the margin. Agreement between methods doesn't show that they're right.", "quantities": [{"quantity": "adsorption energy, in eV", "methods_and_checks": ["Plane-wave PAW DFT, with one adsorbate in a periodic slab's cell. A learned potential proposed the poses, r²SCAN+rVV10 relaxed the best, and the other functionals took its lowest structure, which they relaxed again on metals and left as it was elsewhere, so another form may be lower in them. Each value is for the lowest structure found in which the adsorbate stays whole, counted from the clean slab and the free adsorbate, and is negative for binding. A member that reacted in every start, or in effect in its lowest structure, is missing. Reactions weren't searched for and no barrier was calculated, so a member with no remark on a lower product may be only metastable too. Members can also differ in their cell, as each one's coverage shows, and unlike surfaces in their slab's thickness and in how fully they're ended."], "members": [{"member": "Si(111), with one CH₃ on each top Si atom", "note": "0.9 per nm²; no bond to the surface; its class is unchecked against measurements", "r²SCAN+rVV10": -0.16, "rev-vdW-DF2": -0.15, "RPBE-D3": -0.17, "HSE06-D3": -0.17, "ωB97M-V": -0.18}, {"member": "Si(111), with one Cl on each top Si atom", "note": "0.9 per nm²; no bond to the surface; its class is unchecked against measurements", "r²SCAN+rVV10": -0.16, "rev-vdW-DF2": -0.15, "RPBE-D3": -0.17, "HSE06-D3": -0.18, "ωB97M-V": -0.19}, {"member": "Si(111), with one H on each top Si atom", "note": "0.9 per nm²; no bond to the surface; its class is unchecked against measurements", "r²SCAN+rVV10": -0.14, "rev-vdW-DF2": -0.16, "RPBE-D3": -0.17, "HSE06-D3": -0.2, "ωB97M-V": -0.19}], "agreement": {"margin": 0.05, "all methods": {"on_each_member's_sign": {"agree": 3, "disagree": 0}, "on_each_pair's_order": {"agree": 0, "disagree": 0, "too_close_to_tell": 3}}, "rev-vdW-DF2 against r²SCAN+rVV10": {"on_each_member's_sign": {"agree": 3, "disagree": 0}, "on_each_pair's_order": {"agree": 0, "disagree": 0, "too_close_to_tell": 3}, "mean_difference": 0.0, "mean_absolute_difference_as_percent_of_the_mean_size": 8.7, "mean_absolute_difference_in_changes_between_members_as_percent_of_their_mean_size": null}, "RPBE-D3 against r²SCAN+rVV10": {"on_each_member's_sign": {"agree": 3, "disagree": 0}, "on_each_pair's_order": {"agree": 0, "disagree": 0, "too_close_to_tell": 3}, "mean_difference": -0.0167, "mean_absolute_difference_as_percent_of_the_mean_size": 10.9, "mean_absolute_difference_in_changes_between_members_as_percent_of_their_mean_size": null}, "HSE06-D3 against r²SCAN+rVV10": {"on_each_member's_sign": {"agree": 3, "disagree": 0}, "on_each_pair's_order": {"agree": 0, "disagree": 0, "too_close_to_tell": 3}, "mean_difference": -0.03, "mean_absolute_difference_as_percent_of_the_mean_size": 19.6, "mean_absolute_difference_in_changes_between_members_as_percent_of_their_mean_size": null}, "ωB97M-V against r²SCAN+rVV10": {"on_each_member's_sign": {"agree": 3, "disagree": 0}, "on_each_pair's_order": {"agree": 0, "disagree": 0, "too_close_to_tell": 3}, "mean_difference": -0.0333, "mean_absolute_difference_as_percent_of_the_mean_size": 21.7, "mean_absolute_difference_in_changes_between_members_as_percent_of_their_mean_size": null}}}]}